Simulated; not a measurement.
{"material": "Cmcm AgCuS(110) on I-42d CuInS₂(110)", "family": "junctions of semiconductors and insulators", "design": {"substrate": "CuInS2", "film": "AgCuS", "fit": 1}, "method": "One abrupt interface between two stoichiometric slabs in vacuum, at 0 K, with the film strained to the substrate. Indices are on the axes of each space group's standard setting. Each crystal was relaxed beforehand in r²SCAN+rVV10 in VASP. The learned potential PET-MAD ranked its faces and endings, and with D3 chose the arrangement, and but for magnetic metals and some other magnets set the film's thinning and inner displacements and each slab's far face, which DFT holds as they are. r²SCAN+rVV10 in our DFT code (PAW, 480 eV, dipole correction) relaxed up to 6 Å on each side of the interface, and the same atoms of each slab alone, for up to three pairs of endings. The values are those of the pair with the highest work of separation less the cost of its two cuts, which is the potential's less what the bare slabs gain in DFT. Band edges are those of the unstrained bulk crystals in HSE06, plus any spin–orbit shift from r²SCAN in VASP, lined up by the atoms' potentials in each slab's middle, and followed to the interface along any field there.", "check_against_measurements": {"summary": "The valence offsets were compared with published measurements on 103 pairs, whatever face was measured, and the conduction offsets on 40, many of them derived from measured gaps. They were 0.91 and 0.93 eV off (root mean square). Half of the valence offsets were within 0.38 eV, but 19 missed by over 1 eV, and the worst by 3.9 eV. Sorted afterwards, those with a face that is said to be made neutral by a partly filled plane, or with a warning of a field, did no better than predicting no change, and those with a gap of over 6 eV were about 1.2 eV off. The work and the dipole are unchecked. About a fifth of the library was added after this comparison: most of its magnets, ordered alloys and semimetals, every crystal of over 24 atoms, and those with Pr, Nd or a noble gas.", "properties": {"valence offset": {"bar": "missed, with a mean error in a change of 0.92 eV, against a bar of 0.35 and 1.76 for predicting no change", "least_change_taken_as_resolved": "0.95 eV"}, "conduction offset": {"bar": "missed, with a mean error in a change of 0.70 eV, against a bar of 0.35 and 1.42 for predicting no change", "least_change_taken_as_resolved": "0.95 eV"}}}, "known_limit": "Our DFT code often warns that a k-mesh, which is shifted off Γ, lacks the crystal's symmetry. For 107 bulk crystals with that warning, the HSE06 gaps were within 0.1 eV of VASP's. Its effect on the slabs is untested.", "warnings": ["Nothing tests how far the two crystals would react in time, or whether this interface could be grown. Other faces, endings or oxygen contents can give very different values."], "caution": "Some of these results are doubtful; see the notes after them.", "substrate": {"formula": "CuInS2", "space_group": "I-42d", "lattice_lengths_A": [5.497, 5.497, 11.102], "face": "(110)", "cells_in_the_ending": 1, "outer_planes_before_relaxing": "CuInS₂, CuInS₂ at 2.1 Å", "on_the_relaxed_bare_face": "each element's outermost atom lies at a depth of 0.0 Å for S, 0.7 Å for In and 0.8 Å for Cu", "hse06_gap_eV": 1.19, "r2scan_rvv10_gap_without_spin_orbit_coupling_eV": 0.36, "spin_orbit_coupling_included": true, "bare_ionisation_energy_eV": 5.83, "bare_electron_affinity_eV": 4.64}, "film": {"formula": "AgCuS", "space_group": "Cmcm", "lattice_lengths_A": [3.934, 6.718, 8.112], "face": "(110)", "cells_in_the_ending": 1, "outer_planes_before_relaxing": "Cu, S at 1.1 Å, Ag₂ at 1.8 Å, S at 2.5 Å (the cut goes through a plane of Cu₂, and leaves it partly filled, with Cu)", "on_the_relaxed_bare_face": "each element's outermost atom lies at a depth of 0.0 Å for S, 0.8 Å for Cu and 1.4 Å for Ag", "note": "The lattice lengths are the unstrained crystal's, and the bare levels the strained film's.", "hse06_gap_eV": 1.13, "r2scan_rvv10_gap_without_spin_orbit_coupling_eV": 0.47, "spin_orbit_coupling_included": true, "bare_ionisation_energy_eV": 5.24, "bare_electron_affinity_eV": 4.12}, "fit": "3 cells of AgCuS(110) on 2 of CuInS₂(110), with [001] along [1-10], in 86.3 Å² and 222 atoms; the film is strained by −4.2% and −4.9% in the plane and +4.4% along its normal", "values": {"valence_offset_eV": 0.35, "conduction_offset_eV": 0.29, "work_of_separation_J_per_m2": 0.61, "shortest_distance_across_A": 2.21, "interface_dipole_eV": -0.23, "alignment": "staggered (type II), with the lower conduction edge in CuInS₂ and the higher valence edge in AgCuS"}, "standard_errors": {"valence_offset_eV": 0.2, "conduction_offset_eV": 0.2, "interface_dipole_eV": 0.2}, "definitions": {"valence_offset_eV": "The film's valence edge less the substrate's.", "conduction_offset_eV": "The film's conduction edge less the substrate's.", "work_of_separation_J_per_m2": "The energy to part the interface into two relaxed slabs, with the film still strained.", "shortest_distance_across_A": "The shortest distance between an atom of the substrate and one of the film.", "interface_dipole_eV": "How far joining raises the film's levels against the substrate's, from where a common vacuum level puts them.", "standard_errors": "Rough allowances for tied endings, a field in a slab, charge in r²SCAN's bands or a semimetal's gap on the k-mesh. They aren't statistical, and leave out the method's own error."}, "search": ["the learned potential PET-MAD, with D3's dispersion, relaxed 32 placings, and has a work of separation of 0.66 J/m² for this one", "CuInS₂ ends, before relaxing and in one cell of its face, in CuInS₂, CuInS₂ at 2.1 Å", "AgCuS ends, before relaxing and in one cell of its face, in Cu, S at 1.1 Å, Ag₂ at 1.8 Å, S at 2.5 Å (the cut goes through a plane of Cu₂, and leaves it partly filled, with Cu)"], "other_endings": [], "bonding": "shortest distance across 2.21 Å (Cu–S, the film's atom first); contacts within 1.17 times their covalent radii and 0.7 Å of both atoms' shortest: Cu–S 2.3 per nm² at 2.21–2.22 Å, Ag–S 2.3 per nm² at 2.42–2.56 Å, Cu–Cu 1.2 per nm² at 2.53 Å, Cu–In 1.2 per nm² at 2.67 Å, Ag–In 2.3 per nm² at 2.70–3.09 Å, S–In 1.2 per nm² at 2.86 Å", "structure": {"cell_A": [[4.459, 6.368, 0.0], [-9.094, 6.368, 0.0], [0.0, 0.0, 61.44]], "symbols": "S Cu In S S Cu In S S Cu In S S Cu In S S Cu In S S Cu In S S Cu In S S Cu In S S Cu In S S Cu In S S Cu In S S Cu In S S Cu In S S Cu In S S Cu In S S Cu In S S Cu In S S Cu In S S Cu In S S Cu In S S Cu In S S Cu In S S Cu In S S Cu In S Cu S Ag Ag S Cu Cu S Ag Ag S Cu Cu S Ag Ag S Cu Cu S Ag Ag S Cu Cu S Ag Ag S Cu Cu S Ag Ag S Cu Cu S Ag Ag S Cu Cu S Ag Ag S Cu Cu S Ag Ag S Cu Cu S Ag Ag S Cu Cu S Ag Ag S Cu Cu S Ag Ag S Cu Cu S Ag Ag S Cu Cu S Ag Ag S Cu Cu S Ag Ag S Cu Cu S Ag Ag S Cu Cu S Ag Ag S Cu Cu S Ag Ag S Cu Cu S Ag Ag S Cu Cu S Ag Ag S Cu Cu S Ag Ag S Cu", "substrate_atoms": 96, "positions_from_the_learned_potential_A": [[-3.39, 7.21, 7.0], [-0.85, 2.98, 7.67], [1.35, 6.0, 7.61], [1.05, 3.77, 6.87], [-4.75, 10.28, 8.94], [2.06, 3.31, 8.86], [-2.25, 6.4, 9.02], [-6.77, 7.34, 9.16], [1.14, 4.06, 10.85], [-5.69, 6.37, 10.96], [-1.18, 3.18, 10.96], [-3.5, 7.07, 11.08], [-6.91, 7.07, 12.79], [0.0, 0.0, 12.91], [2.23, 3.18, 12.91], [-4.55, 10.44, 13.02], [-3.39, 7.26, 14.74], [-1.16, 3.18, 14.85], [-5.71, 6.37, 14.85], [1.03, 3.89, 14.96], [-4.68, 10.26, 16.68], [-6.86, 9.55, 16.79], [0.0, 0.0, 16.79], [-6.78, 7.26, 16.91], [1.16, 4.07, 18.62], [-5.71, 6.37, 18.74], [-1.16, 3.18, 18.74], [-3.52, 7.07, 18.85], [-6.91, 7.07, 20.57], [0.0, 0.0, 20.68], [-6.86, 9.55, 20.68], [-4.55, 10.44, 20.79], [-3.39, 7.26, 22.51], [-1.16, 3.18, 22.62], [-5.71, 6.37, 22.62], [1.03, 3.89, 22.74], [-4.68, 10.24, 24.43], [-6.86, 9.53, 24.57], [-4.64, 12.72, 24.56], [-6.79, 7.24, 24.67], [1.17, 4.11, 26.34], [-5.9, 6.27, 26.57], [-1.11, 3.19, 26.44], [-3.63, 7.03, 26.58], [-6.65, 7.42, 28.36], [-8.53, 6.32, 27.87], [2.0, 3.54, 28.68], [-4.59, 10.55, 28.47], [-1.08, 0.84, 7.0], [-3.17, 9.35, 7.67], [-5.43, 6.0, 7.61], [-1.27, 10.14, 6.87], [-2.43, 3.92, 8.94], [-4.72, 3.31, 8.86], [-9.03, 6.4, 9.02], [0.01, 7.34, 9.16], [-5.64, 4.06, 10.85], [1.09, 6.37, 10.96], [-3.5, 9.55, 10.96], [3.27, 7.07, 11.08], [-0.13, 7.07, 12.79], [-2.32, 6.37, 12.91], [-4.55, 3.18, 12.91], [-2.23, 4.07, 13.02], [-1.07, 0.89, 14.74], [-3.48, 9.55, 14.85], [1.07, 6.37, 14.85], [-1.29, 10.26, 14.96], [-2.36, 3.89, 16.68], [-0.09, 9.55, 16.79], [-2.32, 6.37, 16.79], [-0.0, 7.26, 16.91], [-5.62, 4.07, 18.62], [1.07, 6.37, 18.74], [-3.48, 9.55, 18.74], [3.26, 7.07, 18.85], [-0.13, 7.07, 20.57], [-2.32, 6.37, 20.68], [-0.09, 9.55, 20.68], [-2.23, 4.07, 20.79], [-1.07, 0.89, 22.51], [-3.48, 9.55, 22.62], [1.07, 6.37, 22.62], [-1.29, 10.26, 22.74], [-2.39, 3.9, 24.43], [-4.59, 3.24, 24.64], [-2.31, 6.37, 24.57], [-0.01, 7.31, 24.64], [-5.68, 4.02, 26.49], [1.07, 6.38, 26.44], [-3.55, 9.51, 26.53], [3.27, 7.08, 26.61], [-0.04, 7.02, 28.31], [-2.04, 6.24, 27.92], [-0.22, 9.46, 28.63], [-2.31, 4.07, 28.43], [1.52, 4.12, 54.57], [0.03, 5.22, 53.65], [0.98, 2.0, 52.9], [3.34, 5.42, 52.9], [-1.32, 1.41, 52.3], [0.14, 5.12, 51.39], [-2.9, 2.51, 50.88], [1.64, 4.07, 50.11], [-0.54, 3.14, 49.48], [1.8, 6.43, 49.51], [-2.75, 2.4, 48.69], [1.64, 4.08, 47.87], [-1.23, 1.34, 47.38], [0.13, 5.14, 46.56], [0.98, 2.17, 45.86], [3.21, 5.35, 45.86], [-1.2, 1.31, 45.15], [0.15, 5.12, 44.33], [-2.72, 2.38, 43.84], [1.68, 4.06, 43.02], [-0.51, 3.21, 42.31], [1.73, 6.39, 42.31], [-2.69, 2.35, 41.6], [1.7, 4.03, 40.78], [-1.17, 1.3, 40.29], [0.19, 5.1, 39.47], [1.04, 2.12, 38.77], [3.27, 5.31, 38.77], [-1.14, 1.27, 38.06], [0.22, 5.07, 37.24], [-2.65, 2.34, 36.75], [1.74, 4.01, 35.93], [-0.46, 3.18, 35.25], [1.69, 6.31, 35.07], [-2.63, 2.3, 34.52], [1.67, 3.89, 33.61], [-1.06, 1.32, 33.23], [-0.02, 5.12, 32.72], [0.78, 3.23, 31.09], [3.05, 4.98, 31.22], [-0.76, 1.04, 31.07], [-1.73, 2.7, 30.06], [-1.52, 6.24, 54.57], [-3.0, 7.34, 53.65], [-2.05, 4.13, 52.9], [0.31, 7.54, 52.9], [-4.35, 3.53, 52.3], [-2.9, 7.24, 51.39], [-5.93, 4.63, 50.88], [-1.39, 6.19, 50.11], [-3.57, 5.26, 49.48], [-1.23, 8.56, 49.51], [-5.78, 4.52, 48.69], [-1.4, 6.2, 47.87], [-4.26, 3.47, 47.38], [-2.9, 7.26, 46.56], [-2.06, 4.29, 45.86], [0.18, 7.47, 45.86], [-4.24, 3.44, 45.15], [-2.88, 7.24, 44.33], [-5.75, 4.5, 43.84], [-1.36, 6.18, 43.02], [-3.54, 5.33, 42.31], [-1.31, 8.51, 42.31], [-5.72, 4.47, 41.6], [-1.33, 6.16, 40.78], [-4.2, 3.42, 40.29], [-2.84, 7.22, 39.47], [-1.99, 4.25, 38.77], [0.24, 7.43, 38.77], [-4.17, 3.39, 38.06], [-2.81, 7.19, 37.24], [-5.68, 4.46, 36.75], [-1.29, 6.13, 35.93], [-3.48, 5.33, 35.15], [-1.31, 8.52, 35.36], [-5.66, 4.44, 34.55], [-1.56, 6.51, 33.66], [-4.29, 3.25, 33.28], [-2.74, 7.38, 31.89], [-2.56, 4.78, 31.75], [0.41, 5.99, 30.46], [0.64, 8.96, 31.23], [-5.46, 3.94, 31.02], [-4.55, 8.36, 54.57], [-6.04, 9.46, 53.65], [-5.09, 6.25, 52.9], [-2.72, 9.66, 52.9], [-7.38, 5.65, 52.3], [-5.93, 9.37, 51.39], [0.13, 0.39, 50.88], [-4.42, 8.31, 50.11], [-6.6, 7.39, 49.48], [-4.26, 10.68, 49.51], [-8.81, 6.64, 48.69], [-4.43, 8.32, 47.87], [-7.3, 5.59, 47.38], [-5.94, 9.39, 46.56], [-5.09, 6.41, 45.86], [-2.85, 9.6, 45.86], [-7.27, 5.56, 45.15], [-5.91, 9.36, 44.33], [-8.78, 6.63, 43.84], [-4.39, 8.3, 43.02], [-6.57, 7.45, 42.31], [-4.34, 10.63, 42.31], [-8.75, 6.6, 41.6], [-4.36, 8.28, 40.78], [-7.23, 5.54, 40.29], [-5.87, 9.34, 39.47], [-5.02, 6.37, 38.77], [-2.79, 9.55, 38.77], [-7.2, 5.51, 38.06], [-5.85, 9.32, 37.24], [-8.71, 6.58, 36.75], [-4.32, 8.26, 35.93], [-6.51, 7.51, 35.1], [-4.71, 10.48, 34.57], [-8.72, 6.58, 34.56], [-3.78, 7.95, 33.78], [-7.21, 5.51, 33.38], [-5.79, 9.19, 32.51], [-5.08, 6.61, 31.63], [-3.71, 9.29, 30.52], [-7.11, 5.28, 31.23], [-7.88, 7.12, 30.16]], "relaxed_positions_A": [[-3.39, 7.21, 7.0], [-0.85, 2.98, 7.67], [1.35, 6.0, 7.61], [1.05, 3.77, 6.87], [-4.75, 10.28, 8.94], [2.06, 3.31, 8.86], [-2.25, 6.4, 9.02], [-6.77, 7.34, 9.16], [1.14, 4.06, 10.85], [-5.69, 6.37, 10.96], [-1.18, 3.18, 10.96], [-3.5, 7.07, 11.08], [-6.91, 7.07, 12.79], [0.0, 0.0, 12.91], [2.23, 3.18, 12.91], [-4.55, 10.44, 13.02], [-3.39, 7.26, 14.74], [-1.16, 3.18, 14.85], [-5.71, 6.37, 14.85], [1.03, 3.89, 14.96], [-4.68, 10.26, 16.68], [-6.86, 9.55, 16.79], [0.0, 0.0, 16.79], [-6.78, 7.26, 16.91], [1.16, 4.07, 18.62], [-5.71, 6.37, 18.74], [-1.16, 3.18, 18.74], [-3.52, 7.07, 18.85], [-6.91, 7.07, 20.57], [0.0, 0.0, 20.68], [-6.86, 9.55, 20.68], [-4.55, 10.44, 20.79], [-3.39, 7.26, 22.51], [-1.16, 3.18, 22.62], [-5.71, 6.37, 22.62], [1.03, 3.89, 22.74], [-4.7, 10.24, 24.43], [-6.89, 9.54, 24.59], [-4.64, 12.71, 24.56], [-6.79, 7.25, 24.67], [1.17, 4.09, 26.41], [-5.82, 6.26, 26.5], [-1.12, 3.19, 26.47], [-3.6, 7.01, 26.58], [-6.63, 7.3, 28.36], [-8.58, 6.3, 27.86], [2.08, 3.4, 28.69], [-4.55, 10.51, 28.49], [-1.08, 0.84, 7.0], [-3.17, 9.35, 7.67], [-5.43, 6.0, 7.61], [-1.27, 10.14, 6.87], [-2.43, 3.92, 8.94], [-4.72, 3.31, 8.86], [-9.03, 6.4, 9.02], [0.01, 7.34, 9.16], [-5.64, 4.06, 10.85], [1.09, 6.37, 10.96], [-3.5, 9.55, 10.96], [3.27, 7.07, 11.08], [-0.13, 7.07, 12.79], [-2.32, 6.37, 12.91], [-4.55, 3.18, 12.91], [-2.23, 4.07, 13.02], [-1.07, 0.89, 14.74], [-3.48, 9.55, 14.85], [1.07, 6.37, 14.85], [-1.29, 10.26, 14.96], [-2.36, 3.89, 16.68], [-0.09, 9.55, 16.79], [-2.32, 6.37, 16.79], [-0.0, 7.26, 16.91], [-5.62, 4.07, 18.62], [1.07, 6.37, 18.74], [-3.48, 9.55, 18.74], [3.26, 7.07, 18.85], [-0.13, 7.07, 20.57], [-2.32, 6.37, 20.68], [-0.09, 9.55, 20.68], [-2.23, 4.07, 20.79], [-1.07, 0.89, 22.51], [-3.48, 9.55, 22.62], [1.07, 6.37, 22.62], [-1.29, 10.26, 22.74], [-2.38, 3.88, 24.44], [-4.57, 3.21, 24.6], [-2.31, 6.35, 24.55], [-0.0, 7.28, 24.66], [-5.67, 4.0, 26.45], [1.06, 6.36, 26.48], [-3.54, 9.49, 26.5], [3.26, 7.07, 26.62], [-0.05, 7.03, 28.35], [-2.03, 6.22, 27.95], [-0.26, 9.48, 28.62], [-2.33, 4.06, 28.48], [1.54, 4.12, 54.61], [0.05, 5.22, 53.69], [1.0, 2.01, 52.94], [3.36, 5.42, 52.94], [-1.3, 1.41, 52.34], [0.16, 5.13, 51.43], [-2.88, 2.52, 50.92], [1.67, 4.07, 50.15], [-0.51, 3.15, 49.52], [1.82, 6.44, 49.55], [-2.73, 2.4, 48.73], [1.66, 4.08, 47.91], [-1.21, 1.35, 47.42], [0.15, 5.15, 46.6], [1.0, 2.17, 45.9], [3.23, 5.36, 45.9], [-1.18, 1.32, 45.19], [0.18, 5.12, 44.37], [-2.69, 2.39, 43.88], [1.7, 4.06, 43.06], [-0.48, 3.21, 42.35], [1.75, 6.39, 42.35], [-2.66, 2.36, 41.64], [1.72, 4.04, 40.82], [-1.14, 1.3, 40.34], [0.21, 5.1, 39.51], [1.06, 2.13, 38.81], [3.3, 5.31, 38.81], [-1.12, 1.27, 38.1], [0.24, 5.08, 37.28], [-2.63, 2.34, 36.79], [1.76, 4.02, 35.97], [-0.43, 3.19, 35.25], [1.65, 6.29, 35.0], [-2.59, 2.29, 34.57], [1.7, 3.88, 33.62], [-1.02, 1.27, 33.28], [0.01, 5.08, 32.74], [0.72, 3.29, 31.02], [3.01, 4.98, 31.19], [-0.79, 1.03, 31.12], [-1.81, 2.71, 30.15], [-1.49, 6.24, 54.61], [-2.98, 7.34, 53.69], [-2.03, 4.13, 52.94], [0.33, 7.55, 52.94], [-4.33, 3.53, 52.34], [-2.87, 7.25, 51.43], [-5.91, 4.64, 50.92], [-1.37, 6.19, 50.15], [-3.54, 5.27, 49.52], [-1.21, 8.56, 49.55], [-5.76, 4.52, 48.73], [-1.37, 6.21, 47.91], [-4.24, 3.47, 47.42], [-2.88, 7.27, 46.6], [-2.03, 4.3, 45.9], [0.2, 7.48, 45.9], [-4.21, 3.44, 45.19], [-2.86, 7.24, 44.37], [-5.72, 4.51, 43.88], [-1.33, 6.19, 43.06], [-3.52, 5.33, 42.35], [-1.28, 8.52, 42.35], [-5.7, 4.48, 41.64], [-1.31, 6.16, 40.82], [-4.18, 3.43, 40.34], [-2.82, 7.22, 39.51], [-1.97, 4.25, 38.81], [0.27, 7.43, 38.81], [-4.15, 3.4, 38.1], [-2.79, 7.2, 37.28], [-5.66, 4.46, 36.79], [-1.27, 6.14, 35.97], [-3.48, 5.38, 35.16], [-1.36, 8.52, 35.35], [-5.65, 4.44, 34.59], [-1.52, 6.47, 33.69], [-4.24, 3.26, 33.34], [-2.7, 7.4, 31.96], [-2.65, 4.86, 31.72], [0.38, 6.12, 30.55], [0.61, 8.98, 31.29], [-5.44, 3.99, 31.03], [-4.52, 8.37, 54.61], [-6.01, 9.47, 53.69], [-5.06, 6.25, 52.94], [-2.7, 9.67, 52.94], [-7.36, 5.66, 52.34], [-5.9, 9.37, 51.43], [0.15, 0.39, 50.92], [-4.4, 8.32, 50.15], [-6.57, 7.39, 49.52], [-4.24, 10.68, 49.55], [-8.79, 6.65, 48.73], [-4.4, 8.33, 47.91], [-7.27, 5.59, 47.42], [-5.91, 9.39, 46.6], [-5.06, 6.42, 45.9], [-2.83, 9.6, 45.9], [-7.24, 5.56, 45.19], [-5.89, 9.37, 44.37], [-8.76, 6.63, 43.88], [-4.36, 8.31, 43.06], [-6.55, 7.46, 42.35], [-4.31, 10.64, 42.35], [-8.73, 6.6, 41.64], [-4.34, 8.28, 40.82], [-7.21, 5.55, 40.34], [-5.85, 9.35, 39.51], [-5.0, 6.37, 38.81], [-2.77, 9.56, 38.81], [-7.18, 5.52, 38.1], [-5.82, 9.32, 37.28], [-8.69, 6.59, 36.79], [-4.3, 8.26, 35.97], [-6.48, 7.59, 35.0], [-4.73, 10.51, 34.6], [-8.68, 6.58, 34.62], [-3.81, 8.0, 33.79], [-7.19, 5.5, 33.39], [-5.74, 9.2, 32.56], [-5.06, 6.67, 31.6], [-3.61, 9.33, 30.56], [-7.1, 5.33, 31.24], [-7.92, 7.16, 30.15]], "largest_force_eV_per_A": 0.034}, "notes_on_the_results": {"warnings": ["AgCuS's bare levels, and so the dipole, are those of its partly filled plane, and may be far from a real surface's. So may the line-up, where the crystals hardly bond.", "In r²SCAN's narrower gaps the two crystals' bands overlap, so charge that passes between them may make the offsets too small.", "The joined cell has rearranged, moving an atom of Ag in AgCuS by 1.7 Å, and another search could end elsewhere.", "Alone, the slab of AgCuS has rearranged, moving an atom of Cu by 2.7 Å. Its bare levels are that slab's, and the work is measured against it."]}, "run_times": ["structure search with the learned potential PET-MAD and D3 (222 atoms): 549 s on 16 vCPUs (AMD EPYC).", "r²SCAN+rVV10 potentials and edges of a bulk crystal in our DFT code, 2 runs (6 to 8 atoms): 5 to 9 s each on 16 vCPUs (AMD EPYC).", "HSE06 band edges of a bulk crystal in our DFT code, 2 runs (6 to 8 atoms): 9 to 13 s each on 16 vCPUs (AMD EPYC).", "r²SCAN+rVV10 relaxation of a slab in our DFT code, 3 runs (96 to 222 atoms): 71 to 1,235 s each on 16 vCPUs (AMD EPYC, Intel Xeon).", "r²SCAN+rVV10 single point of a slab in our DFT code, 3 runs (96 to 222 atoms): 59 to 688 s each on 16 vCPUs (AMD EPYC)."]}